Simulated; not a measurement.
{"formula": "PbAs2O6", "space_group": "P6_3/mcm", "property": "orbital make-up of the electronic states", "method": {"name": "r²SCAN, with Löwdin's projections of the states", "program": "our DFT code", "known_error": "In our tests on 61 crystals, our DFT code and VASP agreed within 0.05 eV on a centre and 1 point on a share nine times in ten, but another choice of orbitals often changes a share by 10 to 60% of itself, and typically moves a centre by 0.1 eV, or by 0.3 for an early metal's d and 0.7 for a metal's p."}, "notes": ["Our DFT code projects the states on free atoms' orbitals, made orthogonal by Löwdin's method, and our own script averages over energy, so counts and shares are approximate.", "A shell's centre is the mean energy of the middle 80% of its filled states, over all its element's atoms, and its marks are the means around their 10% and 90% points. Its count includes its share of the bonds, so a formally empty shell has one too.", "What a shell has below the lowest energy that is counted, as in the 2s bands of N, O and F, is left out, so its count can be short.", "Energies are from the valence-band top, and states are counted down to −12 eV, or −17 for Pb 6s and As 4s. A shell may have gaps between its marks, so its centre is a mean and needn't be a level. Weight in a distant band can pull a mark far out, and the centre too.", "The shares of the highest filled and the lowest empty state are means over any states that are degenerate with them. Those within 0.3 eV can differ, since a flatter band nearby can outweigh that state.", "The rest of the states lies in shells that aren't named, such as most elements' outer s, or in no orbital, as between the atoms.", "These states are calculated without spin–orbit coupling, which would split Pb 6p.", "The remaining notes are on the crystal's structure and ground state.", "The gap in r²SCAN is typically 20 to 30% too narrow, by our tests.", "With spin–orbit coupling a gap in r²SCAN is usually too narrow, so it needn't be nearer the real one than the gap without."], "structure": {"cell": {"a": 4.886, "c": 11.062}, "sites": [["Pb", "2a", 0, 0, 0.25], ["As", "4d", "1/3", "2/3", 0], ["O", "12k", 0.3838, 0, 0.0936]], "relaxed_in": "r²SCAN", "starting_structure": "a guess, made by putting other elements into another crystal's structure, and relaxing or resizing it with learned potentials"}, "values": {"filled_shells": {"Pb 6s": {"electrons_per_atom": 1.9, "centre_eV": -5.13, "lower_mark_eV": -8.2, "upper_mark_eV": -0.6}, "Pb 6p": {"electrons_per_atom": 0.8, "centre_eV": -3.78, "lower_mark_eV": -6.8, "upper_mark_eV": -2.0}, "As 4s": {"electrons_per_atom": 0.7, "centre_eV": -10.25, "lower_mark_eV": -12.0, "upper_mark_eV": -7.8}, "As 4p": {"electrons_per_atom": 1.2, "centre_eV": -6.02, "lower_mark_eV": -7.6, "upper_mark_eV": -3.9}, "O 2p": {"electrons_per_atom": 4.9, "centre_eV": -3.32, "lower_mark_eV": -7.3, "upper_mark_eV": -1.3}}, "shares_within_0.3_eV_of_the_valence_band_top_percent": {"O 2p": 70, "Pb 6s": 26, "Pb 6p": 1, "the rest": 3}, "shares_within_0.3_eV_of_the_conduction_band_bottom_percent": {"As 4s": 32, "O 2p": 25, "Pb 6p": 21, "the rest": 21}, "shares_of_the_highest_filled_state_percent": {"O 2p": 71, "Pb 6s": 27, "the rest": 2}, "shares_of_the_lowest_empty_state_percent": {"As 4s": 32, "Pb 6p": 23, "O 2p": 22, "the rest": 23}}, "ground_state": {"method": "r²SCAN", "program": "our DFT code", "energy_above_hull_meV_per_atom": 0, "magnetic_order": "none"}, "run_times": {"this_property": ["Our DFT code, r²SCAN single point with density of states (18 atoms, 108 k-points, 845-point k-mesh for the density of states): 12 s on 16 vCPUs (Intel Xeon)."]}}